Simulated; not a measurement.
{"series": "Interstitials diffusing along the (112)[1-10] symmetric tilt boundary of CuAl2 (θ phase)", "what_changes": "the moving element", "about": "These values are gathered from the members' own records, and the series may have further members that aren't given here. A pair of members is compared in the methods that have both. The methods disagree on it if two put it in opposite orders, each by more than any stated margin, and it's otherwise too close to tell if one is within that margin. Signs are counted likewise. A percentage is null where the mean size is within the margin. Agreement between methods doesn't show that they're right.", "quantities": [{"quantity": "migration barrier in the easiest direction, in eV", "methods_and_checks": ["r²SCAN forms and saddles in the DFT code, from a learned potential's search, with the other methods as single points on those structures, scaled to their own lattices. They're at 0 K, with one defect in a small periodic cell. Each migration barrier counts from the lowest state in its own cell, so a boundary that binds the mover can have a higher one than the crystal and still carry more. A migration barrier leaves out the cost of forming the defect. Antisites weren't sought beside a guest, while one of the host's own defects stands for any small group that was found with that atom less or more. Too few measurements could be compared to pass or fail our migration barriers in conducting compounds. The mean error of r²SCAN was 1.56 eV for 3 loosely measured activation energies of guests in films of TiN (205% of their size, with all of ours too high). Such measurements disagree widely, and a film may have open gaps between its grains."], "members": [{"member": "H as an interstitial", "r²SCAN": 0.71, "PBEsol": 0.52, "RPBE": 0.6}, {"member": "B as an interstitial", "r²SCAN": 0.86, "PBEsol": 0.88, "RPBE": 0.8}, {"member": "C as an interstitial", "note": "For C as an interstitial, at the boundary: its lowest form also has Cu of the clean cell over 0.7 Å from any site, as when the guest pushes an atom aside or takes its place. The relaxed hops of its routes don't pass that form, so its barriers assume equilibrium between the forms, and leaving it may take more.", "r²SCAN": 1.54, "PBEsol": 1.37, "RPBE": 1.38}, {"member": "N as an interstitial", "note": "For N as an interstitial, at the boundary: its lowest form also has Al and Cu of the clean cell over 0.7 Å from any site, as when the guest pushes an atom aside or takes its place. Its routes don't pass that form, so its barriers assume equilibrium between the forms, and leaving it may take more.", "r²SCAN": 1.93, "PBEsol": 1.72, "RPBE": 1.73}, {"member": "O as an interstitial", "note": "For O as an interstitial, at the boundary: its route along [1-10] passes a form with an atom on another element's site, and such routes weren't sought systematically.", "r²SCAN": 1.96, "PBEsol": 1.64, "RPBE": 1.65}, {"member": "F as an interstitial", "r²SCAN": 1.54, "PBEsol": 1.38, "RPBE": 1.25}, {"member": "the Al interstitial", "note": "At the boundary its lowest form is Al on Cu and what that has displaced, which in r²SCAN is 0.39 eV under the lowest listed one with no antisite. In the perfect crystal its lowest form is Al on Cu and what that has displaced, which in r²SCAN is 0.69 eV under the lowest listed one with no antisite. For the Al interstitial, at the boundary: its lowest form has an atom on another element's site, and might come apart. For the Al interstitial, at the boundary: its route along [11-1] passes a form with an atom on another element's site, and such routes weren't sought systematically. For the Al interstitial, at the boundary: its highest hop along [11-1] moves 7 atoms at once, by 9.8 Å in all, in a cell only 9.8 Å wide, so its barrier may depend on that width.", "r²SCAN": 0.99, "PBEsol": 1.07, "RPBE": 0.85}, {"member": "the Cu interstitial", "note": "For the Cu interstitial, at the boundary: its highest hop along [1-10] moves 5 atoms at once, by 7.8 Å in all, in a cell only 9.8 Å wide, so its barrier may depend on that width.", "r²SCAN": 1.26, "PBEsol": 1.31, "RPBE": 1.1}], "agreement": {"margin": 0.05, "all methods": {"on_each_member's_sign": {"agree": 8, "disagree": 0}, "on_each_pair's_order": {"agree": 25, "disagree": 0, "too_close_to_tell": 3}}, "PBEsol against r²SCAN": {"on_each_member's_sign": {"agree": 8, "disagree": 0}, "on_each_pair's_order": {"agree": 26, "disagree": 0, "too_close_to_tell": 2}, "mean_difference": -0.112, "mean_absolute_difference_as_percent_of_the_mean_size": 11.1, "mean_absolute_difference_in_changes_between_members_as_percent_of_their_mean_size": 29.6}, "RPBE against r²SCAN": {"on_each_member's_sign": {"agree": 8, "disagree": 0}, "on_each_pair's_order": {"agree": 25, "disagree": 0, "too_close_to_tell": 3}, "mean_difference": -0.179, "mean_absolute_difference_as_percent_of_the_mean_size": 13.3, "mean_absolute_difference_in_changes_between_members_as_percent_of_their_mean_size": 17.7}}}, {"quantity": "segregation energy of the lowest state, in eV (negative where it's bound)", "methods_and_checks": ["r²SCAN forms and saddles in the DFT code, from a learned potential's search, with the other methods as single points on those structures, scaled to their own lattices. They're at 0 K, with one defect in a small periodic cell. Each migration barrier counts from the lowest state in its own cell, so a boundary that binds the mover can have a higher one than the crystal and still carry more. A migration barrier leaves out the cost of forming the defect. Antisites weren't sought beside a guest, while one of the host's own defects stands for any small group that was found with that atom less or more. Too few measurements could be compared to pass or fail our migration barriers in conducting compounds. The mean error of r²SCAN was 1.56 eV for 3 loosely measured activation energies of guests in films of TiN (205% of their size, with all of ours too high). Such measurements disagree widely, and a film may have open gaps between its grains."], "members": [{"member": "H as an interstitial", "r²SCAN": -0.13, "PBEsol": -0.09, "RPBE": -0.05}, {"member": "B as an interstitial", "r²SCAN": 0.0, "PBEsol": -0.06, "RPBE": 0.01}, {"member": "C as an interstitial", "note": "For C as an interstitial, at the boundary: its lowest form also has Cu of the clean cell over 0.7 Å from any site, as when the guest pushes an atom aside or takes its place. The relaxed hops of its routes don't pass that form, so its barriers assume equilibrium between the forms, and leaving it may take more. ", "r²SCAN": -0.29, "PBEsol": -0.31, "RPBE": -0.28}, {"member": "N as an interstitial", "note": "For N as an interstitial, at the boundary: its lowest form also has Al and Cu of the clean cell over 0.7 Å from any site, as when the guest pushes an atom aside or takes its place. Its routes don't pass that form, so its barriers assume equilibrium between the forms, and leaving it may take more.", "r²SCAN": -0.07, "PBEsol": -0.13, "RPBE": -0.12}, {"member": "O as an interstitial", "note": "For O as an interstitial, at the boundary: its route along [1-10] passes a form with an atom on another element's site, and such routes weren't sought systematically.", "r²SCAN": -0.2, "PBEsol": -0.15, "RPBE": -0.23}, {"member": "F as an interstitial", "r²SCAN": -0.37, "PBEsol": -0.26, "RPBE": -0.28}, {"member": "the Al interstitial", "note": "At the boundary its lowest form is Al on Cu and what that has displaced, which in r²SCAN is 0.39 eV under the lowest listed one with no antisite. In the perfect crystal its lowest form is Al on Cu and what that has displaced, which in r²SCAN is 0.69 eV under the lowest listed one with no antisite. For the Al interstitial, at the boundary: its lowest form has an atom on another element's site, and might come apart. For the Al interstitial, at the boundary: its route along [11-1] passes a form with an atom on another element's site, and such routes weren't sought systematically. For the Al interstitial, at the boundary: its highest hop along [11-1] moves 7 atoms at once, by 9.8 Å in all, in a cell only 9.8 Å wide, so its barrier may depend on that width. For the Al interstitial, in the perfect crystal: its lowest form has an atom on another element's site, and might come apart.", "r²SCAN": -1.08, "PBEsol": -1.1, "RPBE": -0.89}, {"member": "the Cu interstitial", "note": "For the Cu interstitial, at the boundary: its highest hop along [1-10] moves 5 atoms at once, by 7.8 Å in all, in a cell only 9.8 Å wide, so its barrier may depend on that width.", "r²SCAN": -1.24, "PBEsol": -1.24, "RPBE": -1.07}], "agreement": {"margin": 0.05, "all methods": {"on_each_member's_sign": {"agree": 6, "disagree": 0, "too_close_to_tell": 2}, "on_each_pair's_order": {"agree": 22, "disagree": 1, "too_close_to_tell": 5}}, "PBEsol against r²SCAN": {"on_each_member's_sign": {"agree": 7, "disagree": 0, "too_close_to_tell": 1}, "on_each_pair's_order": {"agree": 24, "disagree": 0, "too_close_to_tell": 4}, "mean_difference": 0.005, "mean_absolute_difference_as_percent_of_the_mean_size": 10.7, "mean_absolute_difference_in_changes_between_members_as_percent_of_their_mean_size": 13.3}, "RPBE against r²SCAN": {"on_each_member's_sign": {"agree": 6, "disagree": 0, "too_close_to_tell": 2}, "on_each_pair's_order": {"agree": 24, "disagree": 1, "too_close_to_tell": 3}, "mean_difference": 0.0587, "mean_absolute_difference_as_percent_of_the_mean_size": 18.6, "mean_absolute_difference_in_changes_between_members_as_percent_of_their_mean_size": 20.6}}}, {"quantity": "migration barrier in the easiest direction less the perfect crystal's, in eV", "methods_and_checks": ["r²SCAN forms and saddles in the DFT code, from a learned potential's search, with the other methods as single points on those structures, scaled to their own lattices. They're at 0 K, with one defect in a small periodic cell. Each migration barrier counts from the lowest state in its own cell, so a boundary that binds the mover can have a higher one than the crystal and still carry more. A migration barrier leaves out the cost of forming the defect. Antisites weren't sought beside a guest, while one of the host's own defects stands for any small group that was found with that atom less or more. Too few measurements could be compared to pass or fail our migration barriers in conducting compounds. The mean error of r²SCAN was 1.56 eV for 3 loosely measured activation energies of guests in films of TiN (205% of their size, with all of ours too high). Such measurements disagree widely, and a film may have open gaps between its grains."], "members": [{"member": "H as an interstitial", "r²SCAN": 0.61, "PBEsol": 0.52, "RPBE": 0.48}, {"member": "B as an interstitial", "r²SCAN": 0.57, "PBEsol": 0.61, "RPBE": 0.54}, {"member": "C as an interstitial", "note": "For C as an interstitial, at the boundary: its lowest form also has Cu of the clean cell over 0.7 Å from any site, as when the guest pushes an atom aside or takes its place. The relaxed hops of its routes don't pass that form, so its barriers assume equilibrium between the forms, and leaving it may take more. ", "r²SCAN": 0.69, "PBEsol": 0.66, "RPBE": 0.61}, {"member": "N as an interstitial", "note": "For N as an interstitial, at the boundary: its lowest form also has Al and Cu of the clean cell over 0.7 Å from any site, as when the guest pushes an atom aside or takes its place. Its routes don't pass that form, so its barriers assume equilibrium between the forms, and leaving it may take more.", "r²SCAN": 0.16, "PBEsol": 0.17, "RPBE": 0.23}, {"member": "O as an interstitial", "note": "For O as an interstitial, at the boundary: its route along [1-10] passes a form with an atom on another element's site, and such routes weren't sought systematically.", "r²SCAN": 0.6, "PBEsol": 0.45, "RPBE": 0.58}, {"member": "F as an interstitial", "r²SCAN": 1.28, "PBEsol": 1.14, "RPBE": 0.98}, {"member": "the Al interstitial", "note": "At the boundary its lowest form is Al on Cu and what that has displaced, which in r²SCAN is 0.39 eV under the lowest listed one with no antisite. In the perfect crystal its lowest form is Al on Cu and what that has displaced, which in r²SCAN is 0.69 eV under the lowest listed one with no antisite. For the Al interstitial, at the boundary: its lowest form has an atom on another element's site, and might come apart. For the Al interstitial, at the boundary: its route along [11-1] passes a form with an atom on another element's site, and such routes weren't sought systematically. For the Al interstitial, at the boundary: its highest hop along [11-1] moves 7 atoms at once, by 9.8 Å in all, in a cell only 9.8 Å wide, so its barrier may depend on that width. For the Al interstitial, in the perfect crystal: its lowest form has an atom on another element's site, and might come apart.", "r²SCAN": 0.1, "PBEsol": 0.2, "RPBE": 0.13}, {"member": "the Cu interstitial", "note": "For the Cu interstitial, at the boundary: its highest hop along [1-10] moves 5 atoms at once, by 7.8 Å in all, in a cell only 9.8 Å wide, so its barrier may depend on that width.", "r²SCAN": 0.52, "PBEsol": 0.63, "RPBE": 0.5}], "agreement": {"margin": 0.05, "all methods": {"on_each_member's_sign": {"agree": 8, "disagree": 0}, "on_each_pair's_order": {"agree": 18, "disagree": 3, "too_close_to_tell": 7}}, "PBEsol against r²SCAN": {"on_each_member's_sign": {"agree": 8, "disagree": 0}, "on_each_pair's_order": {"agree": 19, "disagree": 2, "too_close_to_tell": 7}, "mean_difference": -0.0187, "mean_absolute_difference_as_percent_of_the_mean_size": 14.8, "mean_absolute_difference_in_changes_between_members_as_percent_of_their_mean_size": 30.8}, "RPBE against r²SCAN": {"on_each_member's_sign": {"agree": 8, "disagree": 0}, "on_each_pair's_order": {"agree": 22, "disagree": 0, "too_close_to_tell": 6}, "mean_difference": -0.06, "mean_absolute_difference_as_percent_of_the_mean_size": 15.0, "mean_absolute_difference_in_changes_between_members_as_percent_of_their_mean_size": 31.9}}}, {"quantity": "activation energy of that mover's dilute flux in the easiest direction less the perfect crystal's, in eV (with the segregation energy counted)", "methods_and_checks": ["r²SCAN forms and saddles in the DFT code, from a learned potential's search, with the other methods as single points on those structures, scaled to their own lattices. They're at 0 K, with one defect in a small periodic cell. Each migration barrier counts from the lowest state in its own cell, so a boundary that binds the mover can have a higher one than the crystal and still carry more. A migration barrier leaves out the cost of forming the defect. Antisites weren't sought beside a guest, while one of the host's own defects stands for any small group that was found with that atom less or more. Too few measurements could be compared to pass or fail our migration barriers in conducting compounds. The mean error of r²SCAN was 1.56 eV for 3 loosely measured activation energies of guests in films of TiN (205% of their size, with all of ours too high). Such measurements disagree widely, and a film may have open gaps between its grains."], "members": [{"member": "H as an interstitial", "r²SCAN": 0.48, "PBEsol": 0.43, "RPBE": 0.43}, {"member": "B as an interstitial", "r²SCAN": 0.58, "PBEsol": 0.55, "RPBE": 0.55}, {"member": "C as an interstitial", "note": "For C as an interstitial, at the boundary: its lowest form also has Cu of the clean cell over 0.7 Å from any site, as when the guest pushes an atom aside or takes its place. The relaxed hops of its routes don't pass that form, so its barriers assume equilibrium between the forms, and leaving it may take more. ", "r²SCAN": 0.4, "PBEsol": 0.35, "RPBE": 0.33}, {"member": "N as an interstitial", "note": "For N as an interstitial, at the boundary: its lowest form also has Al and Cu of the clean cell over 0.7 Å from any site, as when the guest pushes an atom aside or takes its place. Its routes don't pass that form, so its barriers assume equilibrium between the forms, and leaving it may take more.", "r²SCAN": 0.09, "PBEsol": 0.04, "RPBE": 0.11}, {"member": "O as an interstitial", "note": "For O as an interstitial, at the boundary: its route along [1-10] passes a form with an atom on another element's site, and such routes weren't sought systematically.", "r²SCAN": 0.4, "PBEsol": 0.31, "RPBE": 0.35}, {"member": "F as an interstitial", "r²SCAN": 0.91, "PBEsol": 0.88, "RPBE": 0.7}, {"member": "the Al interstitial", "note": "At the boundary its lowest form is Al on Cu and what that has displaced, which in r²SCAN is 0.39 eV under the lowest listed one with no antisite. In the perfect crystal its lowest form is Al on Cu and what that has displaced, which in r²SCAN is 0.69 eV under the lowest listed one with no antisite. For the Al interstitial, at the boundary: its lowest form has an atom on another element's site, and might come apart. For the Al interstitial, at the boundary: its route along [11-1] passes a form with an atom on another element's site, and such routes weren't sought systematically. For the Al interstitial, at the boundary: its highest hop along [11-1] moves 7 atoms at once, by 9.8 Å in all, in a cell only 9.8 Å wide, so its barrier may depend on that width. For the Al interstitial, in the perfect crystal: its lowest form has an atom on another element's site, and might come apart.", "r²SCAN": -0.98, "PBEsol": -0.9, "RPBE": -0.77}, {"member": "the Cu interstitial", "note": "For the Cu interstitial, at the boundary: its highest hop along [1-10] moves 5 atoms at once, by 7.8 Å in all, in a cell only 9.8 Å wide, so its barrier may depend on that width.", "r²SCAN": -0.72, "PBEsol": -0.61, "RPBE": -0.57}], "agreement": {"margin": 0.05, "all methods": {"on_each_member's_sign": {"agree": 7, "disagree": 0, "too_close_to_tell": 1}, "on_each_pair's_order": {"agree": 27, "disagree": 0, "too_close_to_tell": 1}}, "PBEsol against r²SCAN": {"on_each_member's_sign": {"agree": 7, "disagree": 0, "too_close_to_tell": 1}, "on_each_pair's_order": {"agree": 27, "disagree": 0, "too_close_to_tell": 1}, "mean_difference": -0.0138, "mean_absolute_difference_as_percent_of_the_mean_size": 10.7, "mean_absolute_difference_in_changes_between_members_as_percent_of_their_mean_size": 10.2}, "RPBE against r²SCAN": {"on_each_member's_sign": {"agree": 8, "disagree": 0}, "on_each_pair's_order": {"agree": 27, "disagree": 0, "too_close_to_tell": 1}, "mean_difference": -0.00375, "mean_absolute_difference_as_percent_of_the_mean_size": 17.3, "mean_absolute_difference_in_changes_between_members_as_percent_of_their_mean_size": 20.4}}}]}